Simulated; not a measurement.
{"series": "Adsorption of SiCl4 on hexagonal La₂O₃(0001), beyond DFT", "what_changes": "how the surface is ended", "about": "These values are gathered from the members' own records, and the series may have further members that aren't given here. A pair of members is compared in the methods that have both. The methods disagree on it if two put it in opposite orders, each by more than any stated margin, and it's otherwise too close to tell if one is within that margin. Signs are counted likewise. A percentage is null where the mean size is within the margin. Agreement between methods doesn't show that they're right.", "quantities": [{"quantity": "adsorption energy, in eV", "methods_and_checks": ["Plane-wave PAW DFT, with one adsorbate in a periodic slab's cell. A learned potential proposed the poses, r²SCAN+rVV10 relaxed the best, and the other functionals took its lowest structure, which they relaxed again on metals and left as it was elsewhere, so another form may be lower in them. Each value is for the lowest structure found in which the adsorbate stays whole, counted from the clean slab and the free adsorbate, and is negative for binding. A member that reacted in every start, or in effect in its lowest structure, is missing. Reactions weren't searched for and no barrier was calculated, so a member with no remark on a lower product may be only metastable too. Members can also differ in their cell, as each one's coverage shows, and unlike surfaces in their slab's thickness and in how fully they're ended. The methods beyond DFT are single points on r²SCAN+rVV10's structures. The RPA takes the whole slab and PBEsol's orbitals, and rSE adds renormalised single excitations. A CCSD(T)-corrected value is RPA+rSE's on the slab, or failing that r²SCAN+rVV10's, plus CCSD(T)'s difference from it on a capped cluster."], "members": [{"member": "bare hexagonal La₂O₃(0001)", "note": "0.8 per nm²; Si bonded to the surface's O at 1.68 Å; the search also met a lower product of a reaction, at -2.82 eV in r²SCAN+rVV10; in r²SCAN+rVV10 its class is unchecked against measurements; in RPA+rSE its class is unchecked against measurements", "RPA+rSE": -1.49, "RPA": -1.51, "r²SCAN+rVV10": -1.75, "rev-vdW-DF2": -1.45, "RPBE-D3": -1.15, "HSE06-D3": -2.22, "ωB97M-V": -1.76}, {"member": "hydroxylated hexagonal La₂O₃(0001), with 10.0 OH per nm²", "note": "0.8 per nm²; Si bonded to the surface's O at 1.60 Å, hydrogen-bonded, with 1 O–H bond of the slab opened; counted from a metastable form of the clean slab; the search also met a lower product of a reaction, at -3.16 eV in r²SCAN+rVV10; in r²SCAN+rVV10 its class is unchecked against measurements; in RPA+rSE its class is unchecked against measurements", "RPA+rSE": -2.38, "RPA": -2.16, "r²SCAN+rVV10": -2.57, "rev-vdW-DF2": -2.28, "RPBE-D3": -2.1, "HSE06-D3": -2.87, "ωB97M-V": -2.56}], "agreement": {"margin": 0.05, "all methods": {"on_each_member's_sign": {"agree": 2, "disagree": 0}, "on_each_pair's_order": {"agree": 1, "disagree": 0}}, "RPA against RPA+rSE": {"on_each_member's_sign": {"agree": 2, "disagree": 0}, "on_each_pair's_order": {"agree": 1, "disagree": 0}, "mean_difference": 0.1, "mean_absolute_difference_as_percent_of_the_mean_size": 6.2, "mean_absolute_difference_in_changes_between_members_as_percent_of_their_mean_size": 27.0}, "r²SCAN+rVV10 against RPA+rSE": {"on_each_member's_sign": {"agree": 2, "disagree": 0}, "on_each_pair's_order": {"agree": 1, "disagree": 0}, "mean_difference": -0.225, "mean_absolute_difference_as_percent_of_the_mean_size": 11.6, "mean_absolute_difference_in_changes_between_members_as_percent_of_their_mean_size": 7.9}, "rev-vdW-DF2 against RPA+rSE": {"on_each_member's_sign": {"agree": 2, "disagree": 0}, "on_each_pair's_order": {"agree": 1, "disagree": 0}, "mean_difference": 0.07, "mean_absolute_difference_as_percent_of_the_mean_size": 3.6, "mean_absolute_difference_in_changes_between_members_as_percent_of_their_mean_size": 6.7}, "RPBE-D3 against RPA+rSE": {"on_each_member's_sign": {"agree": 2, "disagree": 0}, "on_each_pair's_order": {"agree": 1, "disagree": 0}, "mean_difference": 0.31, "mean_absolute_difference_as_percent_of_the_mean_size": 16.0, "mean_absolute_difference_in_changes_between_members_as_percent_of_their_mean_size": 6.7}, "HSE06-D3 against RPA+rSE": {"on_each_member's_sign": {"agree": 2, "disagree": 0}, "on_each_pair's_order": {"agree": 1, "disagree": 0}, "mean_difference": -0.61, "mean_absolute_difference_as_percent_of_the_mean_size": 31.5, "mean_absolute_difference_in_changes_between_members_as_percent_of_their_mean_size": 27.0}, "ωB97M-V against RPA+rSE": {"on_each_member's_sign": {"agree": 2, "disagree": 0}, "on_each_pair's_order": {"agree": 1, "disagree": 0}, "mean_difference": -0.225, "mean_absolute_difference_as_percent_of_the_mean_size": 11.6, "mean_absolute_difference_in_changes_between_members_as_percent_of_their_mean_size": 10.1}}}]}